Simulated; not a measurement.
{"formula": "La11Pd4Ga9", "space_group": "Cmmm", "property": "orbital make-up of the electronic states", "method": {"name": "r²SCAN, with Löwdin's projections of the states", "program": "our DFT code", "known_error": "In our tests on 61 crystals, our DFT code and VASP agreed within 0.05 eV on a centre and 1 point on a share nine times in ten, but another choice of orbitals often changes a share by 10 to 60% of itself, and typically moves a centre by 0.1 eV, or by 0.3 for an early metal's d and 0.7 for a metal's p."}, "notes": ["Our DFT code projects the states on free atoms' orbitals, made orthogonal by Löwdin's method, and our own script averages over energy, so counts and shares are approximate.", "A shell's centre is the mean energy of the middle 80% of its filled states, over all its element's atoms, and its marks are the means around their 10% and 90% points. Its count includes its share of the bonds, so a formally empty shell has one too.", "Energies are from the Fermi level, and states are counted down to −12 eV, or −17 for La 5d, Ga 4s and Ga 4p. A shell may have gaps between its marks, so its centre is a mean and needn't be a level. Weight in a distant band can pull a mark far out, and the centre too.", "Densities of states are of both spins, and are converged to about 5%, except beside narrow peaks and in dips. Those at the Fermi level are averaged over about 0.1 eV, so beside a steep edge they take in its tail.", "The rest of the states lies in shells that aren't named, such as most elements' outer s, or in no orbital, as between the atoms. Most metals' empty p shells aren't projected on, so their neighbours' counts and shares take in part of that weight.", "The d shell of La is wide enough to take in part of the neighbours' states, so its weight in the filled states and at the Fermi level can be too high.", "The f shell of La is empty in the free atom, so its count is mixed in from other states, and its weight in the filled states and at the Fermi level depends much on the projection."], "structure": {"cell": {"a": 14.372, "b": 21.688, "c": 3.878}, "sites": [["La", "2a", 0, 0, 0], ["La", "4g", 0.305, 0, 0], ["La", "4i", 0, 0.1663, 0], ["La", "4i", 0, 0.3722, 0], ["La", "8p", 0.2349, 0.1768, 0], ["Pd", "8q", 0.1587, 0.3979, 0.5], ["Ga", "2c", 0.5, 0, 0.5], ["Ga", "8q", 0.0987, 0.2688, 0.5], ["Ga", "8q", 0.1494, 0.0698, 0.5]], "relaxed_in": "r²SCAN", "starting_structure": "a guess, made by putting other elements into a known structure and scaling its cell"}, "values": {"filled_shells": {"La 5d": {"electrons_per_atom": 2.1, "centre_eV": -2.08, "lower_mark_eV": -5.7, "upper_mark_eV": -0.3}, "La 4f": {"electrons_per_atom": 0.2, "centre_eV": -1.43, "lower_mark_eV": -4.2, "upper_mark_eV": -0.2}, "Pd 4d": {"electrons_per_atom": 9.1, "centre_eV": -3.61, "lower_mark_eV": -4.2, "upper_mark_eV": -2.9}, "Ga 4s": {"electrons_per_atom": 1.2, "centre_eV": -5.96, "lower_mark_eV": -7.0, "upper_mark_eV": -3.3}, "Ga 4p": {"electrons_per_atom": 2.0, "centre_eV": -1.59, "lower_mark_eV": -4.2, "upper_mark_eV": -0.4}}, "states_at_the_fermi_level_per_eV_per_atom": 0.55, "mean_states_per_eV_per_atom_in_ranges_from_the_fermi_level": {"−1.5 to 0 eV": 0.7, "−0.3 to 0 eV": 0.65, "0 to 0.3 eV": 0.55, "0 to 1.5 eV": 0.83}, "shares_at_the_fermi_level_percent": {"La 5d": 52, "Ga 4p": 26, "La 4f": 8, "Pd 4d": 3, "Ga 4s": 2, "the rest": 8}, "states_at_the_fermi_level_per_eV_per_atom_of_its_element": {"La 5d": 0.63, "La 4f": 0.096, "Pd 4d": 0.11, "Ga 4s": 0.027, "Ga 4p": 0.39}}, "ground_state": {"method": "r²SCAN", "program": "our DFT code", "energy_above_hull_meV_per_atom": 45, "magnetic_order": "none"}, "notes_on_the_results": {"notes": ["Within 1.5 eV of the Fermi level the density of states, per eV and atom and averaged over about 0.1 eV, is highest (1.24) at +1.40 eV. Within 1.5 eV of the Fermi level it is lowest (0.53) at +0.10 eV."]}, "run_times": {"this_property": ["Our DFT code, r²SCAN single point with density of states (24 atoms, 81 k-points, 612-point k-mesh for the density of states): 3.5 min on 16 vCPUs (Intel Xeon)."]}}